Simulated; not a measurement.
{"formula": "NiRh3Ga2", "space_group": "P-3m1", "property": "magnetic ground state among collinear orders", "method": {"name": "r²SCAN", "program": "dft", "known_error": "On metals of V to Ni other than oxides and halides in our tests, it told rightly whether a magnet has a net moment or is an antiferromagnet in 82 of 96, made strong magnets' net moments 14% too large on average, and gave moments to 13 of 22 that have no magnetic order. Its competing phases and elements may have used any of our builds. Put on one zero, their energies agreed within 0.13 meV per atom in nine of ten, but about one magnetic run in fifty ended in another state."}, "notes": ["The moments are spins alone, and a site's is that within a sphere whose radius is about 0.4 of its atom's shortest bond.", "A label such as Rh1 counts that element's sites, in the structure's order.", "Moments that are too large can reverse the polarisation's sign, as they do in iron.", "In our tests r²SCAN made most magnetic metals' net moments too large, a few by over half. A weak moment can be several times too large, and even a large one may not be real."], "caution": "Some of these results are doubtful; see the notes after them.", "values": {"magnetic_order": "ferromagnetic", "kind_of_order_is_decided_in_this_method": true, "net_moment_μB_per_formula_unit": 1.85, "magnetisation_T": 0.27, "site_moments_μB": {"Ni": 1.06, "Rh1": 0.31, "Rh2": 0.32}, "spin_polarisation_at_fermi_level_percent": -54, "list_of_orders": [{"order": "parallel spins", "energy_meV_per_magnetic_atom": 0}, {"order": "spins opposed in none of the Ni–Ni pairs at 4.21 Å, half at 5.15 Å and none at 7.28 Å", "energy_meV_per_magnetic_atom": 49}, {"order": "spins opposed in 2/3 of the Ni–Ni pairs at 4.21 Å, all at 5.15 Å and 1/3 at 7.28 Å", "energy_meV_per_magnetic_atom": 58}, {"order": "spins opposed in 2/3 of the Ni–Ni pairs at 4.21 Å, all at 5.15 Å and 2/3 at 7.28 Å", "energy_meV_per_magnetic_atom": 64}]}, "structure": {"cell": {"a": 4.205, "c": 5.152}, "sites": [["Ni", "1a", 0, 0, 0], ["Rh", "1b", 0, 0, 0.5], ["Rh", "2d", "1/3", "2/3", 0.1697], ["Ga", "2d", "1/3", "2/3", 0.6799]], "relaxed_in": "r²SCAN", "starting_structure": "a guess, made by putting other elements into another crystal's structure, and relaxing or resizing it with learned potentials"}, "ground_state": {"method": "r²SCAN", "program": "dft", "energy_above_hull_meV_per_atom": 0}, "notes_on_the_results": {"notes": ["By their coarse meshes of k-points, the list's energies can be several meV off.", "The polarisation is averaged over about 0.1 eV, and is negative since it favours the minority spin.", "This is the lowest state found from nine collinear starts. The list's distances and energies, per Ni, are from rougher runs with fewer k-points, on the structure relaxed from parallel spins. With the two compared states relaxed and with the full k-points, the best other state (spins opposed in 2/3 of the pairs at 4.21 Å, all at 5.15 Å and 2/3 at 7.28 Å) lies 47 meV per Ni higher. The list leaves out further states, from +66 up."]}}